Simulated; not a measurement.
{"formula": "Ra2YReO6", "space_group": "Fm-3m", "property": "magnetic ground state among collinear orders", "method": {"name": "r²SCAN", "program": "dft", "known_error": "On oxides and halides that come out as metals without a U in our tests, it told rightly whether a magnet has a net moment or is an antiferromagnet in 25 of 44, and gave moments to 32 of 38 that have no magnetic order."}, "notes": ["The moments are spins alone, and a site's is that within a sphere whose radius is about 0.4 of its atom's shortest bond. That holds only a third to three quarters of a 4d or 5d ion's spin.", "The values with spin–orbit coupling rest on a further run, with no atom moved and the spins started along c. All the others leave it out.", "Nearly all the compounds of Ra from which the hull is built are copies of like elements' compounds, so a missing competing phase is likelier than usual.", "Without a U, r²SCAN can turn an insulating oxide or halide with moments into a metal.", "The magnetic orders were compared without spin–orbit coupling, which is strong on Re, and can change which is lowest.", "r²SCAN can give a metal moments that are too large, or that the real one lacks, and can choose the wrong order."], "caution": "Some of these results are doubtful; see the notes after them.", "structure": {"cell": {"a": 8.469}, "sites": [["Ra", "8c", 0.25, 0.25, 0.25], ["Y", "4a", 0, 0, 0], ["Re", "4b", 0.5, 0.5, 0.5], ["O", "24e", 0.2663, 0, 0]], "relaxed_in": "r²SCAN", "starting_structure": "a guess, made by putting other elements into another crystal's structure, with its cell estimated from like compounds, by learned potentials and a fit to DFT's volumes"}, "values": {"magnetic_order": "antiferromagnetic", "kind_of_order_is_decided_in_this_method": false, "net_moment_μB_per_formula_unit": 0.0, "site_moments_μB": {"Re": [0.86, -0.86], "O": [0.04, -0.04]}, "with_spin_orbit": {"sizes_of_spin_moments_μB": {"Re": 0.82}}, "without_it_on_the_same_k_points": {"sizes_of_spin_moments_μB": {"Re": 0.86}}, "list_of_orders": [{"order": "spins opposed in half of the Re–Re pairs at 5.99 Å", "energy_meV_per_magnetic_atom": -2.6}, {"order": "parallel spins", "energy_meV_per_magnetic_atom": 0}, {"order": "spins opposed in 7/12 of the Re–Re pairs at 5.99 Å", "energy_meV_per_magnetic_atom": 13.5}, {"order": "the ground state's order (spins opposed in 2/3 of the Re–Re pairs at 5.99 Å)", "energy_meV_per_magnetic_atom": 28}]}, "ground_state": {"method": "r²SCAN", "program": "dft", "energy_above_hull_meV_per_atom": 0}, "notes_on_the_results": {"notes": ["By their coarse meshes of k-points, the list's energies can be several meV off.", "The magnetic order is undecided, since the lowest states are too close to rank with confidence. One of them has a net moment of 2.0 μB per formula unit, and the values are for another. Spins are opposed in 2/3 of the Re–Re pairs at 5.99 Å and in none at 8.47 Å. The spins form alternating (100) layers, 4.2 Å apart.", "This is the lowest state found from nine collinear starts. The list's distances and energies, per Re, are from rougher runs with fewer k-points, on the structure relaxed from parallel spins. With the two compared states relaxed and with the full k-points, this state lies 0.7 meV per Re below parallel spins. The order that is lowest in the list has no final run to set against this one, so the pattern of the opposed spins is in doubt. The list leaves out the state without moments, which lies at +335.", "The Re ions lie on a symmetry axis and, by a rough count from the net moment, may have their d level partly filled. Uniform strains that split it led to no clearly lower state, but no run started from a Jahn–Teller distortion that alternates from ion to ion. So r²SCAN could have missed a gap that needs such a distortion, or an order of the orbitals or charges.", "In its magnetic order, a distortion strains the crystal by up to 0.7% and shifts atoms by up to 0.02 Å, which is averaged out in the structure that is given. Before that averaging, Re has 6 O (4 at 1.96 and 2 at 2.02 Å).", "Spin–orbit coupling takes the ground state's density of states at the Fermi level from 0.43 to 0.34 per eV per atom."]}}